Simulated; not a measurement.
{"material": "Pm-3m PrMg(100) on Ibam SiS₂(010)", "family": "metals on semiconductors and insulators", "design": {"substrate": "SiS2", "film": "PrMg", "fit": 1}, "method": "One abrupt interface between two stoichiometric slabs in vacuum, at 0 K, with the film strained to the substrate. Indices are on the axes of each space group's standard setting. Each crystal was relaxed beforehand in r²SCAN+rVV10 in VASP. The learned potential PET-MAD ranked its faces and endings, and with D3 chose the arrangement, and but for magnetic metals and some other magnets set the film's thinning and inner displacements and each slab's far face, which DFT holds as they are. r²SCAN+rVV10 in our DFT code (PAW, 480 eV, dipole correction) relaxed up to 6 Å on each side of the interface, and the same atoms of each slab alone, for up to three pairs of endings. The values are those of the pair with the highest work of separation less the cost of its two cuts, which is the potential's less what the bare slabs gain in DFT. Band edges are those of the unstrained bulk crystals in HSE06, plus any spin–orbit shift from r²SCAN in VASP, lined up by the atoms' potentials in each slab's middle, and followed to the interface along any field there.", "check_against_measurements": {"summary": "The barriers were compared with published measurements on 249 pairs, whatever face was measured and with a pair's two barriers related by its measured gap, and were 0.45 eV off for electrons and 0.53 for holes (root mean square), with the largest misses on wide gaps. Their differences between two substrates under one metal beat predicting none, though for electrons only narrowly without the gaps of over 5 eV, but those between two metals on one substrate didn't: they were 0.44 eV off against 0.38, though 70% of those measured at 0.2 eV or more had the right sign. The works were compared with those of 62 pairs, mostly from liquid drops on ceramics or glass and then raised by 28% (the median by which the solid metals' calculated surface energies exceed their liquids' measured surface tensions), and were 0.76 J/m² too high on average, most of all on nitrides, SiC and diamond, and their differences were worse than predicting none (1.04 against 0.54 J/m²). The dipole is unchecked. Where two metals' barriers were calculated to differ by 0.65 eV or more, the measured difference was typically a third of that, so a ranking of metals is the calculation's, and may not hold in real contacts. The 25 electron barriers that were calculated at 0.6 eV or less, with 1.5 eV or more for holes, were 0.5 eV too low on average. About a fifth of the library was added after this comparison: most of its magnets, ordered alloys and semimetals, every crystal of over 24 atoms, and those with Pr, Nd or a noble gas. Eleven electron barriers with those metals, seven of them Cr's, were then 0.77 eV off, or 0.43 without Cr on BN, which was 2.2 eV too low. Three more were stopped unfinished.", "properties": {"electron barrier": {"bar": "missed, with an error in a change of substrate of 0.63 eV, against a bar of 0.40 and 1.31 for predicting no change", "least_change_taken_as_resolved": "0.65 eV"}, "hole barrier": {"bar": "missed, with an error in a change of substrate of 0.80 eV, against a bar of 0.40 and 1.71 for predicting no change", "least_change_taken_as_resolved": "0.8 eV"}}, "failed": {"a barrier's change between two metals on one substrate": "an error of 0.44 eV, against a bar of 0.40 and 0.38 for predicting no change", "work of separation": "an error in a change of 1.04 J/m², against a bar of 0.45 and 0.54 for predicting no change"}}, "known_limit": "Against measurements of liquid metals on crystals with a gap, this method's works of separation did worse than predicting no change. They are those of ideal, clean faces, and can be many times the measured ones, above all on diamond, SiC and nitrides. Our DFT code often warns that a k-mesh, which is shifted off Γ, lacks the crystal's symmetry. For 107 bulk crystals with that warning, the HSE06 gaps were within 0.1 eV of VASP's. Its effect on the slabs is untested.", "warnings": ["The 4f electrons of Pr are held in the core, as for a trivalent atom, by pslibrary's PAW files with an added f projector that was set by agreement with VASP.", "Nothing tests how far the two crystals would react in time, or whether this interface could be grown. Other faces, endings or oxygen contents can give very different values."], "caution": "Some of these results are doubtful; see the notes after them.", "substrate": {"formula": "SiS2", "space_group": "Ibam", "lattice_lengths_A": [5.58, 9.494, 5.525], "face": "(010)", "cells_in_the_ending": 1, "outer_planes_before_relaxing": "S₂, Si₂ at 1.1 Å, S₂ at 2.3 Å", "on_the_relaxed_bare_face": "each element's outermost atom lies at a depth of 0.0 Å for S and 1.2 Å for Si", "hse06_gap_eV": 3.88, "r2scan_rvv10_gap_without_spin_orbit_coupling_eV": 3.13, "spin_orbit_coupling_included": false, "bare_ionisation_energy_eV": 6.88, "bare_electron_affinity_eV": 3.01}, "film": {"formula": "PrMg", "space_group": "Pm-3m", "lattice_lengths_A": [3.909, 3.909, 3.909], "face": "(100)", "cells_in_the_ending": 1, "outer_planes_before_relaxing": "Pr, Mg at 2.0 Å", "on_the_relaxed_bare_face": "each element's outermost atom lies at a depth of 0.0 Å for Pr and 1.8 Å for Mg", "note": "The lattice lengths are the unstrained crystal's, and the bare levels the strained film's.", "bare_work_function_eV": 2.58}, "fit": "2 cells of PrMg(100) on 1 of SiS₂(010), with [01-1] along [001], in 30.8 Å² and 36 atoms; the film is strained by +0.9% and −0.1% in the plane and −0.8% along its normal", "values": {"electron_barrier_eV": 2.09, "hole_barrier_eV": 1.79, "work_of_separation_J_per_m2": 3.25, "shortest_distance_across_A": 2.46, "interface_dipole_eV": -2.52}, "standard_errors": {}, "definitions": {"electron_barrier_eV": "The substrate's conduction edge less the Fermi level.", "hole_barrier_eV": "The Fermi level less the substrate's valence edge.", "work_of_separation_J_per_m2": "The energy to part the interface into two relaxed slabs, with the film still strained.", "shortest_distance_across_A": "The shortest distance between an atom of the substrate and one of the film.", "interface_dipole_eV": "How far joining raises the film's levels against the substrate's, from where a common vacuum level puts them."}, "search": ["the learned potential PET-MAD, with D3's dispersion, relaxed 32 placings of 2 pairs of endings, and has a work of separation of 3.55 J/m² for this one", "SiS₂ ends, before relaxing and in one cell of its face, in S₂, Si₂ at 1.1 Å, S₂ at 2.3 Å", "PrMg ends, before relaxing and in one cell of its face, in Pr, Mg at 2.0 Å", "the potential has no spin, and was given La in place of Pr"], "other_endings": [], "bonding": "shortest distance across 2.46 Å (Mg–S, the film's atom first); contacts within 1.17 times their covalent radii and 0.7 Å of both atoms' shortest: Mg–S 6.5 per nm² at 2.46–2.60 Å, Pr–S 29.2 per nm² at 2.77–3.10 Å, Pr–Si 13.0 per nm² at 3.12–3.15 Å", "structure": {"cell_A": [[5.525, 0.0, 0.0], [0.0, 5.58, 0.0], [0.0, 0.0, 43.2]], "symbols": "S S Si Si S S S S Si Si S S S S Si Si S S S S Si Si S S Mg Pr Mg Pr Mg Pr Mg Pr Mg Pr Mg Pr", "substrate_atoms": 24, "positions_from_the_learned_potential_A": [[5.52, 3.94, 6.96], [2.76, 1.65, 6.95], [4.14, 2.79, 8.11], [1.38, 2.79, 8.11], [5.52, 1.63, 9.24], [2.76, 3.95, 9.25], [2.76, 1.17, 11.82], [0.0, 4.41, 11.82], [1.38, 5.58, 12.94], [4.14, 5.58, 12.94], [2.76, 4.41, 14.07], [0.0, 1.17, 14.07], [0.0, 3.96, 16.56], [2.76, 1.62, 16.56], [4.14, 2.79, 17.69], [1.38, 2.79, 17.69], [0.0, 1.62, 18.82], [2.76, 3.96, 18.82], [2.76, 1.09, 21.93], [5.52, 4.45, 21.03], [1.35, 5.04, 22.62], [4.17, 5.04, 22.62], [2.76, 0.01, 25.56], [5.52, 2.69, 25.37], [5.52, 2.7, 36.25], [5.52, 5.49, 34.23], [5.52, 2.71, 32.22], [5.52, 5.49, 30.19], [5.52, 2.72, 28.03], [5.52, 5.48, 25.53], [2.76, 5.49, 36.25], [2.76, 2.7, 34.23], [2.76, 5.5, 32.22], [2.75, 2.7, 30.21], [2.76, 5.48, 28.1], [2.75, 2.77, 24.32]], "relaxed_positions_A": [[5.52, 3.94, 6.96], [2.76, 1.65, 6.95], [4.14, 2.79, 8.11], [1.38, 2.79, 8.11], [5.52, 1.63, 9.24], [2.76, 3.95, 9.25], [2.76, 1.17, 11.82], [0.0, 4.41, 11.82], [1.38, 5.58, 12.94], [4.14, 5.58, 12.94], [2.76, 4.41, 14.07], [0.0, 1.17, 14.07], [0.0, 3.96, 16.56], [2.76, 1.62, 16.56], [4.14, 2.79, 17.69], [1.38, 2.79, 17.69], [0.0, 1.62, 18.82], [2.76, 3.96, 18.82], [2.76, 1.15, 22.01], [5.52, 4.42, 21.07], [1.33, 5.08, 22.65], [4.18, 5.08, 22.65], [2.76, 0.14, 25.6], [5.52, 2.71, 25.36], [5.52, 2.69, 36.07], [5.52, 5.49, 34.05], [5.52, 2.7, 32.04], [5.52, 5.48, 30.11], [5.52, 2.74, 27.95], [5.52, 5.49, 25.47], [2.76, 5.48, 36.07], [2.76, 2.7, 34.05], [2.75, 5.49, 32.04], [2.75, 2.7, 30.18], [2.75, 5.46, 28.04], [2.76, 2.89, 24.35]], "largest_force_eV_per_A": 0.03}, "notes_on_the_results": {"warnings": ["The joined cell has rearranged, moving an atom of S in SiS₂ by 2.4 Å and an atom of Pr in PrMg by 1.8 Å, and another search could end elsewhere.", "The crystals have begun to react or mix, and the values include that. These atoms have lost at least half of their shortest bonds to their own crystal, and are bonded to the other: 2 Si of SiS₂ (from S to Pr), 2 S of SiS₂ (from Si to Mg) and 1 Pr of PrMg (from Mg to S)."]}, "run_times": ["structure search with the learned potential PET-MAD and D3 (36 atoms): 119 s on 16 vCPUs (AMD EPYC).", "r²SCAN+rVV10 potentials and edges of a bulk crystal in our DFT code (6 atoms): 4 s on 16 vCPUs (AMD EPYC).", "HSE06 band edges of a bulk crystal in our DFT code (6 atoms): 7 s on 16 vCPUs (AMD EPYC).", "r²SCAN+rVV10 relaxation of a slab in our DFT code, 2 runs (24 to 36 atoms): 27 to 188 s each on 16 vCPUs (Intel Xeon).", "r²SCAN+rVV10 single point of a slab in our DFT code, 2 runs (24 to 36 atoms): 20 to 57 s each on 16 vCPUs (Intel Xeon).", "r²SCAN+rVV10 relaxation of a slab in our DFT code (12 atoms): 79 s on 16 vCPUs (Intel Xeon).", "r²SCAN+rVV10 single point of a slab in our DFT code (12 atoms): 45 s on 16 vCPUs (Intel Xeon)."]}